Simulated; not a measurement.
{"title": "Electromigration barriers: the divacancy in Ti5Si3", "crystal": {"formula": "Ti5Si3", "structure": "Mn5Si3 type", "space group": "P6_3/mcm (193)", "r²SCAN conventional cell's edges in Å, and its angles": [7.444, 7.444, 5.112, 90.0, 90.0, 120.0]}, "method": "Plane-wave PAW DFT in our DFT code, in a periodic cell of 144 sites, at the perfect crystal's lattice at 0 K, with no spin–orbit coupling or zero-point energy. The learned potential PET-MAD proposed the starting structures, and gives none of the values. Structures and vibrations are r²SCAN's, without spin, with 0.25 eV of Gaussian smearing and k-points about 0.24 Å⁻¹ apart. Energies are single points on an interpolated mesh that is three times as fine, extrapolated from 0.15 eV of smearing to none, each with a search for lower electronic and magnetic states at 0.41 Å⁻¹. PBEsol and RPBE take those structures, scaled to their own volumes of the crystal. The smooth cutoff's middle is 360 eV in r²SCAN and 360 eV in the others. Each energy is corrected to zero pressure, by r²SCAN's stress and bulk modulus. The vibrations of form 2 and the saddle of hop 4 were run separately, in 43 minutes on an H100, and aren't among its listed runs.", "lab_check": "This method missed its lab check. The main method differed from the measured values of 12 energies of vacancies' formation and migration by 12% on average; 5 elements' activation energies of self-diffusion by 3% on average; 5 elements' diffusion coefficients at high temperatures by a factor of 6.9 on average (all too low); 7 tracers' activation energies in compounds by 27% on average (5 too high); and 4 tracers' diffusion coefficients in compounds by a factor of 110 on average (all too low). Those are in Al, Co, Cu, Mo, MoSi2, Ni2Si, Ni3Al, NiAl, TiAl and W, and we found no firm value for Ru, Rh or Ir. Only the compounds' tracers were outside our limits. Compounds were taken as exactly stoichiometric, though a slight excess of one element can move their energies by more than these misses.", "our_tests": "In r²SCAN, in five or six crystals of high symmetry, cells of over twice the size moved 24 single defects' formation energies by 2% on average (0.13 eV at most), and 10 vacancies' barriers by 2% (0.08 eV). One of those cells' 9 searches for an interstitial missed its lowest form, by 0.2 eV. Denser k-points moved such energies by under 1% on average, and prefactors by up to threefold. A second search, on another potential, repeated 20 of 20 defects' barriers, and VASP's single points differed on 13 by under 1% on average (0.04 eV at most). A search can still miss a lower form or route. ", "about": "As this defect travels it carries 1 Si atom the other way and 1 Ti atom the other way. A migration barrier is the highest saddle of the lowest route found on which the defect advances without end, over the lowest form that has the same atoms, which needn't lie on that route. How much it carries depends on its number too, so the activation energy adds its formation energy, with atoms taken from or given to the bulk. That is an effective energy at 300 °C, with the chemical potentials that the bulk's single defects set at the exact composition. Rates are from classical harmonic transition-state theory, with the forms in equilibrium with each other, and are poor for barriers under about 0.15 eV. All methods use r²SCAN's vibrations of all the free atoms, in which any mode under 1.0 THz counts as that, but for a saddle's unstable one. Diffusion is that of a walk on the listed hops. A hop with no prefactor of its own takes that of r²SCAN's limiting one, and a form with no vibrations of its own takes the entropy of r²SCAN's lowest. The walk's count of parallel paths can be threefold off. The temperatures stand for a working chip, an accelerated test and the hottest step in making its wiring, at zero pressure. The current's force isn't calculated here. Lengths are in Å, volumes in Å³, charges in e and moments in μB. Directions have three indices. Bader charges are rough, and are left out where the program found their basins unstable.", "search": {"about": "The potential tried hops of near atoms of either element into an empty site, and of two in a chain where one alone fell back. The defect had to stay within about 5 Å across, with at most three further misplaced atoms or empty sites. It sought no saddle over 7 eV. r²SCAN screened the likely hops by single points, and refined the lowest routes by climbing-image elastic bands.", "on the potential": {"forms": 130, "elastic bands": 313}, "in r²SCAN": {"single points": 25, "relaxations": 8, "elastic bands": 8}}, "effective formation energy of its lowest form, eV": {"r²SCAN": 4.34, "PBEsol": 4.52, "RPBE": 4.02, "spread": "0.49 eV, or 12% of their mean size"}, "binding energy of form 1 against its parts far apart (Si vacancy and Ti vacancy), in eV, positive if bound": {"r²SCAN": 0.48, "PBEsol": 0.5, "RPBE": 0.47}, "supercell": [[0.0, -12.8936, 0.0], [11.1662, -6.4468, 0.0], [0.0, 0.0, 15.3351]], "perfect crystal, in r²SCAN": {"Si": {}, "Ti": {}}, "forms, with energies over each method's lowest": [{"form": 1, "energy, eV": {"r²SCAN": 0.0, "PBEsol": 0.0, "RPBE": 0.0}, "in r²SCAN": {"parts": [{"part": "Si vacancy", "neighbours": {"Ti": "1 at 2.37, 1 at 2.54, 1 at 2.55, 1 at 2.56, 1 at 2.58, 1 at 2.78, 2 at 2.80", "Si": "1 at 2.98, 1 at 3.01"}, "neighbours in the perfect cell": {"Ti": "2 at 2.56, 4 at 2.63, 1 at 2.66, 2 at 2.76", "Si": "2 at 3.02"}}, {"part": "Ti vacancy", "site's multiplicity and symmetry": "4, 3.2", "neighbours": {"Ti": "1 at 2.35, 1 at 2.41, 2 at 3.12, 2 at 3.14, 1 at 3.17, 1 at 3.21", "Si": "2 at 2.56, 1 at 2.58, 2 at 2.61"}, "neighbours in the perfect cell": {"Ti": "2 at 2.56, 6 at 3.11", "Si": "6 at 2.63"}}], "the parts' distances from each other": [2.63], "structure": {"elements, in order": "Si53Ti89", "positions": [[9.711, -8.9744, 1.3017], [5.9818, -10.3605, 1.2844], [5.1728, -8.9672, 3.8262], [8.9222, -10.3561, 3.834], [10.3529, -12.8672, 1.3295], [0.805, -6.4418, 8.9549], [9.7395, -9.0214, 6.2947], [5.9792, -10.3673, 6.3946], [5.1887, -8.977, 8.9356], [8.9111, -10.382, 8.9451], [10.3456, -12.8853, 6.3616], [0.8023, -6.425, 14.0762], [9.7138, -8.9766, 11.493], [5.9876, -10.3704, 11.5028], [5.1806, -8.9726, 14.0533], [8.9169, -10.37, 14.0876], [10.3604, -12.8871, 11.5057], [8.2527, -6.4513, 3.8274], [5.9829, -15.4201, 1.2768], [2.2362, -3.9195, 1.3624], [1.462, -2.5863, 3.7875], [5.1848, -3.9148, 3.8349], [6.638, -6.444, 1.2851], [8.2569, -6.4513, 8.9285], [5.9792, -15.4274, 6.3874], [2.245, -3.9489, 6.3217], [1.4479, -2.535, 8.9346], [5.1799, -3.9246, 8.9412], [6.655, -6.4507, 6.3952], [8.2483, -6.4428, 14.0502], [5.98, -15.4217, 11.4989], [2.2551, -3.924, 11.5056], [1.4388, -2.5282, 14.066], [5.1791, -3.9209, 14.0618], [6.6422, -6.4504, 11.5045], [4.5304, -12.8908, 3.8292], [2.2677, -8.9557, 1.3007], [9.717, -16.8049, 1.297], [8.9135, -15.4264, 3.8441], [1.453, -10.3478, 3.841], [2.922, -12.8922, 1.2797], [4.5193, -12.9, 8.9353], [2.2651, -8.9589, 6.3701], [9.7193, -16.8092, 6.3583], [8.9033, -15.4154, 8.9491], [1.4556, -10.3652, 8.946], [2.9147, -12.8957, 6.391], [4.5238, -12.8952, 14.0668], [2.2631, -8.9706, 11.5045], [9.7097, -16.8087, 11.5058], [8.9034, -15.414, 14.0595], [1.4562, -10.3628, 14.0627], [2.9106, -12.8955, 11.4999], [7.4563, -8.6014, 2.5571], [0.0109, -4.2904, 0.1481], [7.4444, -8.5896, 0.0002], [9.187, -12.9129, 3.8564], [8.3617, -11.2673, 1.2879], [4.6485, -8.0468, 1.2736], [6.519, -11.2704, 3.8335], [10.2464, -8.0479, 3.8151], [1.8674, -6.4544, 1.2417], [7.4706, -8.611, 7.6551], [0.0604, -4.4609, 4.8948], [0.0009, -4.3049, 7.6214], [7.4379, -8.5993, 5.109], [9.3181, -12.8961, 8.9287], [8.3596, -11.2842, 6.3908], [4.6558, -8.0494, 6.3907], [6.5155, -11.2919, 8.9453], [10.2338, -8.0743, 8.9112], [1.8569, -6.4511, 6.4365], [7.4535, -8.6028, 12.7805], [-0.0002, -4.2979, 10.2199], [-0.0059, -4.2955, 12.7985], [7.451, -8.6001, 10.2171], [9.3152, -12.8892, 14.0823], [8.3779, -11.2802, 11.5124], [4.6552, -8.0618, 11.4975], [6.5202, -11.2845, 14.0636], [10.2278, -8.0581, 14.0614], [1.8573, -6.4453, 11.5117], [3.7219, -2.1489, 2.5592], [7.4494, -4.296, 0.0017], [7.4466, -4.2957, 2.5565], [3.7064, -2.1618, 0.005], [5.5849, -6.4401, 3.8391], [4.6414, -4.8364, 1.2842], [0.9259, -1.5817, 1.2644], [2.8394, -4.8868, 3.8411], [6.519, -14.5052, 3.8363], [9.3095, -6.4445, 1.276], [3.7058, -2.1651, 7.6567], [7.4453, -4.3037, 5.1106], [7.4528, -4.2962, 7.6647], [3.7193, -2.148, 5.1078], [5.5884, -6.4508, 8.9425], [4.6522, -4.8476, 6.3875], [0.944, -1.634, 6.3692], [2.7867, -4.8317, 8.9228], [6.5096, -14.5085, 8.9418], [9.3343, -6.4661, 6.3714], [3.7136, -2.1512, 12.7834], [7.4473, -4.3016, 10.2214], [7.4432, -4.2932, 12.7802], [3.7121, -2.154, 10.2198], [5.5787, -6.4465, 14.0619], [4.6492, -4.84, 11.5018], [0.9298, -1.6179, 11.5013], [2.7846, -4.8223, 14.0792], [6.513, -14.5029, 14.0588], [9.3101, -6.4458, 11.4937], [0.0127, -8.5475, 2.5672], [3.7193, -10.7378, 0.0033], [3.7158, -10.7411, 2.5572], [0.0023, -8.5814, 0.0241], [1.8474, -12.9101, 3.8348], [0.9388, -11.275, 1.286], [8.3704, -14.5007, 1.2844], [10.2394, -17.7367, 3.8287], [2.781, -8.0376, 3.8341], [5.5948, -12.8896, 1.2815], [0.001, -8.5902, 7.6518], [3.7205, -10.7425, 5.1113], [3.714, -10.7428, 7.6648], [0.0197, -8.5204, 5.0956], [1.849, -12.8974, 8.943], [0.939, -11.2742, 6.3886], [8.3624, -14.5095, 6.3951], [10.2359, -17.7235, 8.9364], [2.7944, -8.059, 8.939], [5.5901, -12.8974, 6.3827], [0.0017, -8.5835, 12.7918], [3.7223, -10.7464, 10.2224], [3.7198, -10.7474, 12.7793], [0.0005, -8.5914, 10.2237], [1.8527, -12.8947, 14.0591], [0.9304, -11.276, 11.504], [8.3705, -14.5009, 11.5026], [10.2361, -17.7253, 14.0683], [2.7883, -8.0507, 14.0695], [5.5756, -12.8961, 11.5008]]}}}, {"form": 2, "energy, eV": {"r²SCAN": 0.17, "PBEsol": 0.06, "RPBE": 0.13}, "in r²SCAN": {"parts": ["Si vacancy", {"part": "Ti vacancy", "site's multiplicity and symmetry": "4, 3.2"}], "the parts' distances from each other": [2.63], "other atoms far off any site, with that distance": [["Ti", 1.33]], "its vibrations' entropy over form 1's, with thermal expansion, in k": 0.7, "its share of these defects at 300 °C": 0.03}}, {"form": 3, "energy, eV": {"r²SCAN": 0.7, "PBEsol": 0.58, "RPBE": 0.58}, "in r²SCAN": {"parts": ["Si vacancy", {"part": "Ti vacancy", "site's multiplicity and symmetry": "6, m2m"}], "the parts' distances from each other": [2.56]}}, {"form": 4, "energy, eV": {"r²SCAN": 1.69, "PBEsol": 1.78, "RPBE": 1.65}, "in r²SCAN": {"parts": [{"part": "Ti vacancy", "site's multiplicity and symmetry": "4, 3.2"}, {"part": "Ti vacancy", "site's multiplicity and symmetry": "4, 3.2"}, {"part": "Ti on Si's site", "moment": 1.01}], "the parts' distances from each other, from an antisite's lattice site": [4.3, 2.63, 2.63]}}, {"form": 5, "energy, eV": {"r²SCAN": 1.79, "PBEsol": 1.42, "RPBE": 1.57}, "in r²SCAN": {"parts": ["Si vacancy", "Si vacancy", {"part": "Si on Ti's site", "site's multiplicity and symmetry": "6, m2m"}], "the parts' distances from each other, from an antisite's lattice site": [5.05, 2.56, 2.56]}}], "hops, with energies likewise": [{"hop": 1, "from form": 2, "to form": 1, "moves": ["Ti goes 1.33 Å, from off the sites to Ti's site"], "saddle, eV": {"r²SCAN": 0.26, "PBEsol": 0.17, "RPBE": 0.21}}, {"hop": 2, "from form": 1, "to form": 1, "moves": ["Si goes 2.94 Å along about ⟨102⟩, from Si's site to Si's site"], "saddle, eV": {"r²SCAN": 1.16, "PBEsol": 0.97, "RPBE": 1.03}, "r²SCAN Vineyard prefactor from form 1, THz": 30.0}, {"hop": 3, "from form": 1, "to form": 3, "moves": ["Ti goes 3.13 Å, from Ti's site to Ti's site"], "saddle, eV": {"r²SCAN": 1.57, "PBEsol": 1.48, "RPBE": 1.48}}, {"hop": 4, "from form": 1, "to form": 4, "moves": ["Ti goes 2.37 Å, from Ti's site to Si's site"], "saddle, eV": {"r²SCAN": 1.7, "PBEsol": 1.78, "RPBE": 1.68}, "r²SCAN Vineyard prefactor from form 1, THz": 120.0}, {"hop": 5, "from form": 3, "to form": 5, "moves": ["Si goes 2.47 Å, from Si's site to Ti's site"], "saddle, eV": {"r²SCAN": 2.02, "PBEsol": 1.66, "RPBE": 1.77}, "r²SCAN Vineyard prefactor from form 1, THz": 16.0}], "directions": {"in the basal plane": {"the hops in one period of r²SCAN's route, each in some orientation and sense": [5, 5, 3, 4, 4, 2, 3, 5, 5, 3, 4, 4, 2, 3], "limiting hop": {"r²SCAN": 5, "PBEsol": 4, "RPBE": 5}, "migration barrier, eV": {"r²SCAN": 2.02, "PBEsol": 1.78, "RPBE": 1.77, "spread": "0.26 eV, or 14% of their mean size"}, "activation energy, with its formation, eV": {"r²SCAN": 6.36, "PBEsol": 6.29, "RPBE": 5.79, "spread": "0.57 eV, or 9% of their mean size"}, "r²SCAN migration volume": -0.8, "rates": {"r²SCAN unstable mode, i THz": 4.4, "r²SCAN Vineyard prefactor from form 1, in the fixed cell, THz": 16.0, "prefactor with thermal expansion, as used, THz": 13.0, "prefactor in a method with another limiting hop or lowest form, from r²SCAN's vibrations of those, with thermal expansion, as used, THz": {"PBEsol": 150.0}, "log10 of the passages over one such saddle each way, per second, over the number of defects in the lowest form": {"100 °C": {"r²SCAN": -14.2, "PBEsol": -9.8, "RPBE": -10.7, "spread": 4.4}, "300 °C": {"r²SCAN": -4.7, "PBEsol": -1.4, "RPBE": -2.4, "spread": 3.3}, "400 °C": {"r²SCAN": -2.0, "PBEsol": 0.9, "RPBE": -0.1, "spread": 2.9}}}, "log10 of the defect's own diffusion coefficient at 300 °C, in cm²/s": {"r²SCAN": -20.3, "PBEsol": -17.2, "RPBE": -18.0}, "limiting saddle, in r²SCAN": {"moving atoms": [{"element": "Si", "off the straight line": 0.06, "neighbours": {"Ti": "1 at 2.67, 2 at 2.74, 2 at 2.81, 1 at 3.39", "Si": "1 at 2.93, 2 at 3.02"}}], "structure": {"elements, in order": "Si53Ti89", "positions": [[9.7187, -8.9813, 1.3163], [5.9899, -10.3687, 1.2752], [5.1593, -8.9418, 3.8338], [8.9392, -10.3653, 3.8337], [10.3592, -12.8972, 1.2795], [0.8043, -6.4525, 8.9575], [9.7187, -8.9814, 6.3513], [5.9899, -10.3688, 6.3923], [5.1833, -8.9755, 8.9484], [8.9028, -10.3673, 8.947], [10.3591, -12.8973, 6.3881], [0.8043, -6.4525, 14.045], [9.7127, -8.9739, 11.5013], [5.9863, -10.3664, 11.5013], [5.1833, -8.9755, 14.0542], [8.9028, -10.3673, 14.0556], [10.36, -12.8944, 11.5013], [8.2048, -6.4184, 3.8337], [5.9839, -15.4107, 1.2768], [2.2585, -3.8941, 1.1855], [1.4591, -2.5302, 3.8338], [3.5033, -4.6264, 3.8338], [6.6169, -6.4376, 1.3187], [8.2566, -6.4474, 8.9429], [5.9838, -15.4108, 6.3907], [2.2584, -3.8942, 6.4819], [1.4696, -2.5504, 8.893], [5.1848, -3.9241, 8.9488], [6.6169, -6.4376, 6.3488], [8.2566, -6.4474, 14.0597], [5.9848, -15.421, 11.5013], [2.266, -3.929, 11.5013], [1.4697, -2.5503, 14.1097], [5.1848, -3.9241, 14.0537], [6.6427, -6.4468, 11.5013], [4.5222, -12.9128, 3.8337], [2.2657, -8.9516, 1.3213], [9.7005, -16.8049, 1.3209], [8.9068, -15.4181, 3.8337], [1.4706, -10.3123, 3.8338], [2.9233, -12.9022, 1.3074], [4.5282, -12.8913, 8.9508], [2.2657, -8.9517, 6.3462], [9.7004, -16.805, 6.3467], [8.8991, -15.4177, 8.9406], [1.4567, -10.3761, 8.9433], [2.9233, -12.9022, 6.3601], [4.5282, -12.8913, 14.0517], [2.2609, -8.9774, 11.5013], [9.7076, -16.8186, 11.5013], [8.8991, -15.4177, 14.0619], [1.4568, -10.3761, 14.0593], [2.9155, -12.8975, 11.5013], [7.4396, -8.5978, 2.5618], [-0.0182, -4.3088, 0.0176], [0.0452, -4.3494, 2.5568], [7.452, -8.5881, 0.0106], [9.2891, -12.8971, 3.8338], [8.3659, -11.291, 1.2791], [4.6649, -8.0817, 1.2534], [6.5183, -11.274, 3.8337], [10.2344, -8.0276, 3.8338], [1.8798, -6.4372, 1.2125], [7.452, -8.5881, 7.6569], [0.0451, -4.3495, 5.1108], [-0.0182, -4.3089, 7.65], [7.4397, -8.5978, 5.1057], [9.3099, -12.8928, 8.9341], [8.3658, -11.291, 6.3884], [4.6649, -8.0817, 6.4141], [6.5157, -11.283, 8.944], [10.2459, -8.0619, 8.9377], [1.8797, -6.4373, 6.455], [7.4484, -8.5958, 12.7813], [0.0055, -4.2936, 10.2202], [0.0056, -4.2935, 12.7824], [7.4484, -8.5958, 10.2213], [9.3099, -12.8928, 14.0685], [8.3749, -11.2815, 11.5013], [4.652, -8.0576, 11.5013], [6.5157, -11.283, 14.0585], [10.2459, -8.0619, 14.0649], [1.8602, -6.4519, 11.5012], [3.7547, -2.2089, 2.5595], [7.4444, -4.3066, 0.018], [7.3784, -4.2573, 2.5668], [3.7392, -2.1367, 0.0055], [5.4923, -6.4012, 3.8338], [4.6214, -4.8596, 1.2618], [0.9493, -1.6368, 1.327], [6.5632, -14.4361, 3.8337], [9.2956, -6.4446, 1.2873], [3.7391, -2.1368, 7.662], [7.3783, -4.2574, 5.1006], [7.4443, -4.3066, 7.6494], [3.7547, -2.2089, 5.108], [5.5888, -6.4521, 8.9412], [4.6213, -4.8597, 6.4056], [0.9493, -1.6369, 6.3406], [2.7983, -4.8506, 8.9719], [6.5092, -14.5088, 8.9388], [9.2956, -6.4447, 6.3803], [3.713, -2.1527, 12.7807], [7.4478, -4.2982, 10.2182], [7.4478, -4.2982, 12.7844], [3.713, -2.1526, 10.2219], [5.5889, -6.4521, 14.0613], [4.6545, -4.8368, 11.5013], [0.9343, -1.6187, 11.5014], [2.7983, -4.8505, 14.0306], [6.5093, -14.5087, 14.0638], [9.3076, -6.4495, 11.5013], [0.0033, -8.5347, 2.5632], [3.7146, -10.743, 0.0093], [3.7293, -10.738, 2.5594], [0.0069, -8.6047, 0.0116], [1.8544, -12.8879, 3.8338], [0.9329, -11.2746, 1.2875], [8.3665, -14.4891, 1.2735], [10.2366, -17.7191, 3.8338], [2.7974, -7.9432, 3.8337], [5.5991, -12.8837, 1.2691], [0.0069, -8.6048, 7.6559], [3.7292, -10.7381, 5.1081], [3.7145, -10.743, 7.6582], [0.0032, -8.5349, 5.1044], [1.8594, -12.9054, 8.9392], [0.9329, -11.2746, 6.38], [8.3664, -14.4892, 6.394], [10.2328, -17.7239, 8.9261], [2.7909, -8.0671, 8.9387], [5.599, -12.8838, 6.3984], [-0.0042, -8.6028, 12.7828], [3.7212, -10.7471, 10.2223], [3.7212, -10.747, 12.7803], [-0.0043, -8.6028, 10.2198], [1.8594, -12.9054, 14.0634], [0.93, -11.2855, 11.5013], [8.3745, -14.5078, 11.5013], [10.2329, -17.7239, 14.0765], [2.7909, -8.0671, 14.0638], [5.584, -12.8935, 11.5013]]}}}, "along c": {"the hops in one period of r²SCAN's route, each in some orientation and sense": [2, 1, 1, 2, 1, 1], "limiting hop": {"r²SCAN": 2, "PBEsol": 2, "RPBE": 2}, "migration barrier, eV": {"r²SCAN": 1.16, "PBEsol": 0.97, "RPBE": 1.03, "spread": "0.19 eV, or 18% of their mean size"}, "activation energy, with its formation, eV": {"r²SCAN": 5.5, "PBEsol": 5.49, "RPBE": 5.05, "spread": "0.45 eV, or 8% of their mean size"}, "r²SCAN migration volume": -3.6, "rates": {"r²SCAN unstable mode, i THz": 4.6, "r²SCAN Vineyard prefactor from form 1, in the fixed cell, THz": 30.0, "prefactor with thermal expansion, as used, THz": 11.0, "log10 of the passages over one such saddle each way, per second, over the number of defects in the lowest form": {"100 °C": {"r²SCAN": -2.7, "PBEsol": -0.1, "RPBE": -0.8, "spread": 2.6}, "300 °C": {"r²SCAN": 2.8, "PBEsol": 4.5, "RPBE": 4.0, "spread": 1.7}, "400 °C": {"r²SCAN": 4.3, "PBEsol": 5.7, "RPBE": 5.3, "spread": 1.4}}}, "log10 of the defect's own diffusion coefficient at 300 °C, in cm²/s": {"r²SCAN": -12.7, "PBEsol": -11.1, "RPBE": -11.5}, "limiting saddle, in r²SCAN": {"moving atoms": [{"element": "Si", "off the straight line": 0.43, "neighbours": {"Ti": "1 at 2.56, 2 at 2.59, 2 at 2.75, 2 at 3.16"}}], "structure": {"elements, in order": "Si53Ti89", "positions": [[9.7414, -9.0306, 1.295], [6.026, -10.386, 1.2814], [5.1588, -8.9596, 3.8349], [8.8782, -10.3359, 3.9229], [11.1661, -12.4408, 2.5558], [0.7964, -6.4436, 8.9494], [9.722, -9.022, 6.2923], [5.968, -10.3619, 6.4043], [5.1835, -8.9787, 8.9417], [8.9084, -10.3792, 8.9608], [10.3366, -12.8866, 6.4192], [0.8296, -6.4398, 14.0277], [9.7234, -8.9785, 11.4989], [5.9915, -10.3716, 11.5116], [5.2018, -8.9855, 14.055], [8.9443, -10.3941, 14.1605], [10.3698, -12.8904, 11.4975], [8.2456, -6.4462, 3.8101], [6.0074, -15.4064, 1.2769], [2.288, -3.8891, 1.1889], [1.4248, -2.5838, 3.8167], [5.1402, -3.9392, 3.8303], [6.6555, -6.4528, 1.2983], [8.2529, -6.4493, 8.928], [5.9644, -15.4322, 6.3919], [2.222, -3.9473, 6.2862], [1.4427, -2.5317, 8.9479], [5.1747, -3.9248, 8.9352], [6.6362, -6.4431, 6.4158], [8.2555, -6.45, 14.053], [5.9827, -15.4255, 11.5051], [2.2578, -3.9325, 11.486], [1.4442, -2.5752, 14.1545], [5.1982, -3.9151, 14.0424], [6.649, -6.4545, 11.5267], [4.5107, -12.8995, 3.8134], [2.2696, -8.977, 1.2575], [9.7176, -16.7792, 1.258], [8.8966, -15.4238, 3.8543], [1.4486, -10.3324, 3.8537], [2.9206, -12.893, 1.3016], [4.5171, -12.9013, 8.9201], [2.2513, -8.9538, 6.3383], [9.7169, -16.8038, 6.3378], [8.903, -15.4182, 8.9595], [1.4524, -10.3691, 8.9537], [2.9107, -12.8968, 6.3938], [4.53, -12.8899, 14.0309], [2.2632, -8.9714, 11.4873], [9.7138, -16.8159, 11.4931], [8.915, -15.4005, 14.1085], [1.4493, -10.357, 14.1089], [2.9133, -12.8961, 11.5188], [7.4704, -8.6186, 2.5669], [-0.0216, -4.5267, 0.2272], [7.4638, -8.5972, 0.0102], [9.064, -12.9034, 3.993], [8.4453, -11.3394, 1.3749], [4.6767, -8.0815, 1.2701], [6.4943, -11.2695, 3.8396], [10.2206, -8.0501, 3.8171], [2.1022, -6.4566, 1.1188], [7.4628, -8.6075, 7.6692], [0.0217, -4.5267, 4.8845], [-0.0017, -4.2918, 7.626], [7.4092, -8.5674, 5.1249], [9.3111, -12.8961, 8.9539], [8.3481, -11.2829, 6.4238], [4.6454, -8.0505, 6.3938], [6.5122, -11.2911, 8.9524], [10.2299, -8.0712, 8.922], [1.8755, -6.4485, 6.4697], [7.4762, -8.6188, 12.7942], [0.0, -4.2966, 10.2234], [0.0017, -4.2918, 12.8208], [7.4517, -8.5962, 10.2274], [9.2907, -12.8953, 13.9771], [8.3872, -11.2781, 11.5323], [4.6577, -8.0638, 11.5051], [6.5352, -11.2953, 14.0614], [10.2356, -8.0721, 14.0688], [1.8551, -6.4493, 11.4929], [3.6958, -2.1718, 2.5449], [7.4503, -4.3007, 0.0034], [7.4457, -4.2885, 2.5567], [3.757, -2.1206, -0.0132], [5.5712, -6.4459, 3.8354], [4.672, -4.8227, 1.2721], [0.9456, -1.6033, 1.2946], [2.7209, -4.8926, 3.7368], [6.4895, -14.5283, 3.8416], [9.3387, -6.4588, 1.2718], [3.69, -2.172, 7.6526], [7.4234, -4.3142, 5.1067], [7.4516, -4.2912, 7.6643], [3.7024, -2.1504, 5.1015], [5.5812, -6.4513, 8.9568], [4.631, -4.8485, 6.3853], [0.9306, -1.6254, 6.378], [2.779, -4.8313, 8.9145], [6.5085, -14.5105, 8.9417], [9.3221, -6.4623, 6.3669], [3.7034, -2.1607, 12.7776], [7.4422, -4.3079, 10.223], [7.4648, -4.2903, 12.7848], [3.7145, -2.1494, 10.2193], [5.5714, -6.4502, 14.0796], [4.6539, -4.8443, 11.4944], [0.9363, -1.6244, 11.5248], [2.8181, -4.8361, 14.023], [6.5208, -14.4973, 14.053], [9.3186, -6.4509, 11.4945], [0.0, -8.5581, 2.5559], [3.7427, -10.7609, 0.0051], [3.7206, -10.7353, 2.555], [-0.0055, -8.464, 0.0437], [1.8275, -12.9056, 3.8398], [0.9361, -11.2795, 1.297], [8.3997, -14.4401, 1.3098], [10.2301, -17.7263, 3.8147], [2.7665, -7.9933, 3.8019], [5.595, -12.8926, 1.2763], [0.0019, -8.6026, 7.6483], [3.7159, -10.7475, 5.1084], [3.7014, -10.7371, 7.662], [0.0055, -8.4639, 5.068], [1.8476, -12.8977, 8.9523], [0.9353, -11.2724, 6.388], [8.3514, -14.5156, 6.4129], [10.2332, -17.7247, 8.9294], [2.7883, -8.0608, 8.9297], [5.5948, -12.897, 6.3672], [-0.0019, -8.6026, 12.7985], [3.724, -10.7547, 10.2238], [3.7146, -10.738, 12.7825], [0.0, -8.5954, 10.2234], [1.844, -12.9091, 14.0799], [0.933, -11.2779, 11.5174], [8.3779, -14.5076, 11.517], [10.2308, -17.7191, 14.0588], [2.8148, -8.0688, 14.0339], [5.5849, -12.8981, 11.4899]]}}}}, "for reference, copper's vacancy, calculated alike": {"migration barrier, eV": {"r²SCAN": 0.81, "PBEsol": 0.82, "RPBE": 0.69}, "activation energy, with its formation, eV": {"r²SCAN": 1.96, "PBEsol": 2.07, "RPBE": 1.68}}, "doubts": ["Some of these results are doubtful; see the notes after them."], "notes_on_the_results": {"doubts": ["The search found other magnetic states, lower by up to 0.22 eV in r²SCAN and 0.03 eV in RPBE. Their energies are used, but their structures weren't relaxed again. r²SCAN tends to overstate metals' magnetism."]}, "run_times": ["r²SCAN relaxation of the crystal, and its stresses in each functional, in our DFT code (16 atoms): 143 s on 16 vCPUs (AMD EPYC).", "r²SCAN relaxation in our DFT code (144 atoms): 18 s on 16 vCPUs (AMD EPYC).", "r²SCAN single point, with a search for lower electronic states, in our DFT code (144 atoms): 636 s on 16 vCPUs (AMD EPYC).", "PBEsol single point, with a search for lower electronic states, in our DFT code (144 atoms): 350 s on 16 vCPUs (AMD EPYC).", "RPBE single point, with a search for lower electronic states, in our DFT code (144 atoms): 393 s on 16 vCPUs (AMD EPYC).", "r²SCAN vibrations in our DFT code, 5 runs (142 to 144 atoms): 18 to 1,384 s each on one H200.", "search for forms and paths on a learned potential (142 atoms): 3,919 s on 16 vCPUs (Intel Xeon).", "r²SCAN single points on proposed structures in our DFT code, 5 runs (142 atoms): 78 to 483 s each on 16 vCPUs (AMD EPYC).", "r²SCAN relaxation in our DFT code, 8 runs (142 atoms): 9 to 19 s each on one H200.", "r²SCAN climbing-image elastic band in our DFT code, 8 runs (142 atoms): 23 to 45 s each on one H200.", "r²SCAN single point, with a search for lower electronic states, in our DFT code, 10 runs (142 atoms): 25 to 90 s each on one H200.", "PBEsol single point, with a search for lower electronic states, in our DFT code, 10 runs (142 atoms): 16 to 25 s each on one H200.", "RPBE single point, with a search for lower electronic states, in our DFT code, 10 runs (142 atoms): 16 to 28 s each on one H200."]}